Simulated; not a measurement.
{"series": "Wet etching by H₂O₂ with HF, as an oxidant, with 3 further water molecules: SiH₂(OH) bound to a dopant", "what_changes": "the group that leaves", "about": "These values are gathered from the members' own records, and the series may have further members that aren't given here. A pair of members is compared in the methods that have both. The methods disagree on it if two put it in opposite orders, each by more than any stated margin, and it's otherwise too close to tell if one is within that margin. Signs are counted likewise. A percentage is null where the mean size is within the margin. Agreement between methods doesn't show that they're right.", "quantities": [{"quantity": "the free-energy barrier at 25 °C, in kJ/mol, as the largest rise from the separate reactants, their complex or an intermediate", "methods_and_checks": ["Each cluster is a free molecule, whose name gives the bond that breaks after a dash, or as atoms 1 and 2 of its SMILES, and one step's rate isn't a film's etch rate. The functionals' values are def2-TZVPD single points by PySCF 2.15.1, in SMD water unless another continuum is named, on B3LYP-D4's structures, which a learned potential proposed, and with B3LYP-D4's vibrations. Any CCSD(T) is Psi4 1.11's DLPNO, with MP2's correction to the basis limit and ωB97M-V's solvation. The separate reactants are the cluster alone, and the etchant with its waters, each at 1 mol/L but for water, which is pure. Every method's barrier is along the path whose top is the lowest found by ωB97M-V, though it may start from a minimum beside that path, and every method's highest free energy is on that same path, which needn't be the lowest by the other methods. These calculations missed their check against measurements. ωB97M-V's barriers are 13 kJ/mol (17%) off on average for molecules in water, and order 49 of 53 clearly different pairs rightly, but its differences are about as far off as the measured ones are large. Against films' etch rates it's 27 kJ/mol (30%) off for Si, Ge and their compounds, and 44 (54%) too low for metals' oxides. It orders only 24 of 35 clear pairs of films rightly, and wrongly makes nitride faster than silica in dilute HF, and Ge slower than Si in H₂O₂.", "In our oxidations by peroxides, ωB97M-V is on average 14 kJ/mol (about 12% of the barrier) above CCSD(T) at 100 highest saddles whose O–O is over 1.7 Å, by up to 49, but on average level with it at 292 shorter ones. So a barrier with a long O–O is probably too high, and its choice between two mechanisms with unlike O–O lengths is unreliable.", "The products' complex is the lowest oxidised form that was found, which may lie further steps beyond the last saddle.", "The etchant's parts start together, and the cost of bringing them together from a dilute bath is left out."], "members": [{"member": "SiH₂(OH)–SiH₃", "note": "Oxidation in several steps. Its zero leaves out the coming together of HF and H₂O₂ from a dilute bath, whose free energy is +10 kJ/mol by ωB97M-V at 1 mol/L, from three waters round each.", "ωB97M-V": 99.8, "PBE0-D3(BJ)": 83.8, "r²SCAN-D4": 53.4, "LC-ωPBE-D3(BJ)": 117.9, "CCSD(T)": 101.8, "ωB97M-V in C-PCM": 106.0}, {"member": "SiH₂(OH)–BH₃⁻", "note": "Oxidation in one step. Its zero leaves out the coming together of HF and H₂O₂ from a dilute bath, whose free energy is +10 kJ/mol by ωB97M-V at 1 mol/L, from three waters round each. Its record lists a doubt.", "ωB97M-V": 133.8, "PBE0-D3(BJ)": 109.0, "r²SCAN-D4": 67.1, "LC-ωPBE-D3(BJ)": 160.5, "CCSD(T)": 110.4, "ωB97M-V in C-PCM": 124.5}, {"member": "SiH₂(OH)–PH₂", "note": "Oxidation in several steps. Its zero leaves out the coming together of HF and H₂O₂ from a dilute bath, whose free energy is +10 kJ/mol by ωB97M-V at 1 mol/L, from three waters round each.", "ωB97M-V": 95.9, "PBE0-D3(BJ)": 80.5, "r²SCAN-D4": 48.8, "LC-ωPBE-D3(BJ)": 112.4, "CCSD(T)": 85.4, "ωB97M-V in C-PCM": 93.6}, {"member": "SiH₂(OH)–AsH₂", "note": "Oxidation in several steps. Its zero leaves out the coming together of HF and H₂O₂ from a dilute bath, whose free energy is +10 kJ/mol by ωB97M-V at 1 mol/L, from three waters round each.", "ωB97M-V": 86.1, "PBE0-D3(BJ)": 70.2, "LC-ωPBE-D3(BJ)": 94.0, "ωB97M-V in C-PCM": 84.1}, {"member": "SiH₂(OH)–SbH₂", "note": "Oxidation in one step. Its zero leaves out the coming together of HF and H₂O₂ from a dilute bath, whose free energy is +10 kJ/mol by ωB97M-V at 1 mol/L, from three waters round each.", "ωB97M-V": 91.4, "PBE0-D3(BJ)": 81.0, "r²SCAN-D4": 57.4, "LC-ωPBE-D3(BJ)": 103.3, "ωB97M-V in C-PCM": 94.4}]}, {"quantity": "the path's highest free energy above the separate reactants at 25 °C, in kJ/mol", "methods_and_checks": ["Each cluster is a free molecule, whose name gives the bond that breaks after a dash, or as atoms 1 and 2 of its SMILES, and one step's rate isn't a film's etch rate. The functionals' values are def2-TZVPD single points by PySCF 2.15.1, in SMD water unless another continuum is named, on B3LYP-D4's structures, which a learned potential proposed, and with B3LYP-D4's vibrations. Any CCSD(T) is Psi4 1.11's DLPNO, with MP2's correction to the basis limit and ωB97M-V's solvation. The separate reactants are the cluster alone, and the etchant with its waters, each at 1 mol/L but for water, which is pure. Every method's barrier is along the path whose top is the lowest found by ωB97M-V, though it may start from a minimum beside that path, and every method's highest free energy is on that same path, which needn't be the lowest by the other methods. These calculations missed their check against measurements. ωB97M-V's barriers are 13 kJ/mol (17%) off on average for molecules in water, and order 49 of 53 clearly different pairs rightly, but its differences are about as far off as the measured ones are large. Against films' etch rates it's 27 kJ/mol (30%) off for Si, Ge and their compounds, and 44 (54%) too low for metals' oxides. It orders only 24 of 35 clear pairs of films rightly, and wrongly makes nitride faster than silica in dilute HF, and Ge slower than Si in H₂O₂.", "In our oxidations by peroxides, ωB97M-V is on average 14 kJ/mol (about 12% of the barrier) above CCSD(T) at 100 highest saddles whose O–O is over 1.7 Å, by up to 49, but on average level with it at 292 shorter ones. So a barrier with a long O–O is probably too high, and its choice between two mechanisms with unlike O–O lengths is unreliable.", "The products' complex is the lowest oxidised form that was found, which may lie further steps beyond the last saddle.", "The etchant's parts start together, and the cost of bringing them together from a dilute bath is left out."], "members": [{"member": "SiH₂(OH)–SiH₃", "ωB97M-V": 99.8, "PBE0-D3(BJ)": 83.8, "r²SCAN-D4": 53.4, "LC-ωPBE-D3(BJ)": 117.9, "CCSD(T)": 101.8, "ωB97M-V in C-PCM": 106.0}, {"member": "SiH₂(OH)–BH₃⁻", "ωB97M-V": 133.8, "PBE0-D3(BJ)": 109.0, "r²SCAN-D4": 67.1, "LC-ωPBE-D3(BJ)": 160.5, "CCSD(T)": 110.4, "ωB97M-V in C-PCM": 124.5}, {"member": "SiH₂(OH)–PH₂", "ωB97M-V": 95.9, "PBE0-D3(BJ)": 80.5, "r²SCAN-D4": 48.8, "LC-ωPBE-D3(BJ)": 112.4, "CCSD(T)": 85.4, "ωB97M-V in C-PCM": 93.6}, {"member": "SiH₂(OH)–AsH₂", "ωB97M-V": 86.1, "PBE0-D3(BJ)": 70.2, "LC-ωPBE-D3(BJ)": 94.0, "ωB97M-V in C-PCM": 84.1}, {"member": "SiH₂(OH)–SbH₂", "ωB97M-V": 91.4, "PBE0-D3(BJ)": 81.0, "r²SCAN-D4": 57.4, "LC-ωPBE-D3(BJ)": 103.3, "ωB97M-V in C-PCM": 94.4}]}]}